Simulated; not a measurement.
{"formula": "YNi10Si2", "space_group": "P4/nmm", "property": "altermagnetism and spin splitting", "method": {"name": "r²SCAN", "program": "dft", "known_error": "Its classing of a given order agreed with a second analysis for all 137 antiferromagnets in our tests, so it is as sure as the calculated order and structure."}, "caution": "The crystal's structure or ground state is in some doubt; see the notes after the results.", "values": {"is_altermagnet": false, "largest_spin_moment_within_a_sphere_μB": 0.33}, "structure": {"origin_choice": 2, "cell": {"a": 8.111, "c": 4.626}, "sites": [["Y", "2c", 0.25, 0.25, 0.2191], ["Ni", "4d", 0, 0, 0], ["Ni", "8i", 0.25, 0.024, 0.7273], ["Ni", "8i", 0.25, 0.6043, 0.2369], ["Si", "4e", 0, 0, 0.5]], "relaxed_in": "r²SCAN", "starting_structure": "a guess, made by putting other elements into another crystal's structure, and relaxing or resizing it with learned potentials"}, "ground_state": {"method": "r²SCAN", "program": "dft", "energy_above_hull_meV_per_atom": 17, "magnetic_order": "antiferromagnetic", "kind_of_order_is_decided_in_this_method": false}, "notes_on_the_results": {"notes": ["In the calculated order, spins are parallel out to 2.95 Å, and opposed in all of the Ni3–Ni3 pairs at 4.06 Å and in none at 4.63 Å. That leaves out the Ni atoms with smaller moments. An element's sites are numbered as they come in the structure. The real crystal's pattern can be another.", "It isn't an altermagnet, since an inversion takes one spin's atoms to the other's, which makes the two spins' bands the same at every k-point. None of the orders that were searched is one.", "The remaining notes are on the crystal's structure and ground state.", "The magnetic order is undecided, since the lowest states are too close to rank with confidence. DFT often gives a metal weak moments that the real one lacks, so this one's may not be real."]}}